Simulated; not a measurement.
{"formula": "Nb3WB4", "space_group": "Pm", "property": "Bader charges", "method": {"name": "r²SCAN, with Bader's analysis of the density", "program": "our DFT code", "known_error": "In our tests on over 100 crystals, our DFT code's and VASP's mean charges of an element differed by 0.01 e in the median, and by about 0.3 e at most, in perchlorates, where our DFT code's match a calculation with all the electrons."}, "notes": ["Sites are numbered by element in the order of the structure's list, and are given only where an element's atoms differ by 0.05 e or more.", "A Bader charge is not an oxidation state: in a salt it's usually smaller, and in an alloy it also counts how the atoms share the space.", "Our own script averages the atoms' charges, and gives any maximum of the density on a bond between two like atoms of a non-metal or metalloid to those atoms.", "Electrons between the atoms, as in an electride, count as an atom's unless the density has a maximum there.", "The values leave out spin–orbit coupling."], "values": {"mean_charges_e": {"Nb": 1.17, "W": 0.6, "B": -1.03}, "charges_of_unlike_sites_e": {"Nb1": 1.2, "Nb2": 1.19, "Nb3": 1.12, "B1": -1.0, "B2": -1.0, "B3": -1.02, "B4": -1.08}, "mean_basin_volumes_Å3": {"Nb": 12.4, "W": 14.4, "B": 9.3}}, "structure": {"cell": {"a": 4.642, "b": 3.156, "c": 6.072, "beta": 90.57}, "sites": [["Nb", "1a", 0, 0, 0], ["Nb", "1a", 0.2557, 0, 0.497], ["Nb", "1b", 0.5004, 0.5, 0.8477], ["W", "1b", 0.755, 0.5, 0.3482], ["B", "1a", 0.4842, 0, 0.1427], ["B", "1a", 0.7746, 0, 0.6352], ["B", "1b", 0.2801, 0.5, 0.2072], ["B", "1b", 0.9775, 0.5, 0.7025]], "relaxed_in": "r²SCAN", "starting_structure": "a guess, made by putting other elements into another crystal's structure, and relaxing or resizing it with learned potentials"}, "ground_state": {"method": "r²SCAN", "program": "our DFT code", "energy_above_hull_meV_per_atom": 0, "magnetic_order": "none"}, "run_times": {"this_property": ["Our DFT code, r²SCAN single point with Bader charges (8 atoms, 960 k-points): 15 s on 16 vCPUs (AMD EPYC)."]}}